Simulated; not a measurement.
{"property": "nucleation of a metal on a surface: a small cluster, flat against heaped", "metal": "Ir", "atoms": 5, "substrate": "bare TiN(111), ending in Ti", "series": ["Ir clusters on bare TiN(111), ending in Ti, by the number of atoms", "Clusters of 5 atoms on bare TiN(111), ending in Ti, by the metal", "Clusters of 5 Ir atoms, by the substrate"], "slab": "The slab was cut from the bulk crystal, with 7 atomic layers, of which 4 are Ti. The lowest 3 are held at the bulk's places. A held layer of O covers its back. Its cell has 96 atoms. This slab's lowest state is magnetic in r²SCAN+rVV10, and more weakly so in RPBE, which wasn't checked against a measurement.", "method": "Plane-wave PAW DFT, with a dipole correction, a 3×3 k-mesh and 0.15 eV of Gaussian smearing, from which the energies are extrapolated to none. PBEsol (cutoff 510 eV) chose the structures. r²SCAN+rVV10 (570 eV) and RPBE (510 eV) relaxed those again wherever they give a value, with no wider search. All are on r²SCAN+rVV10's lattice. In the DFT code each final energy had a search for lower electronic states with collinear spins, which doesn't try every magnetic order. There is no spin–orbit, zero-point or thermal term, and no vibrations were calculated. The free atom is in each method's lowest state, which needn't be the real atom's.", "search": "The learned potentials PET-MAD-S v1.6.0 and PET-OMat-S v1.0.0 (with D3) and a third one relaxed 486 random, grown and altered starts, and any that split or came within 4.3 Å of its periodic image was dropped. PBEsol at 450 eV on a 2×2 k-mesh shifted off Γ began to relax 13 of their low structures, and went on with 5, of which 1 had the full settings. A potential also chose some of the relaxations' steps, but every structure here ends on DFT's own forces (at most 0.06 eV/Å, or 0.08 in the other relaxed methods).", "definitions": "A cluster is heaped if an atom sits on top of others, or stands over 1.2 Å above one and clearly further from the slab, so an upright one counts. Any other is called flat, and can be tilted, puckered or even three-dimensional. Either may be a saddle. One under which a bond of the slab has parted counts apart, as reacted. Reactions, alloying and defects weren't searched for. But for their difference, the energies are of the lower of flat and heaped, and a positive binding is a gain.", "known_errors": "This method missed our own marks against measurements. In r²SCAN+rVV10, dimers' binding on metals had a median error of 47% (0.09 eV; always guessing the measured median gives 34%), too strong in 6 of 14, with the right sign in 10 of 11 changes over 0.1 eV. Lone atoms' binding, nearly all on metals, had a median error of 26% (0.53 eV; always guessing the measured median gives 15%), too strong in 21 of 26, with the right sign in 48 of 62 changes over 0.1 eV. Whether the flat cluster of six is the lower gave the observed wetting in 50 of 59 pairs, and wrongly said 'wets' in 9 and 'does not wet' in 0, while guessing that metals alone are wetted gets 50. No nitride, silica or passivated face was among these. A search of twice the effort from another seed, on 25 random pairs of this sort, ended over 0.1 eV lower for 8 of 129 structures and as much higher for 1 (by at most 1.2 eV, or 11% of that one's binding against free atoms). It found 6 forms that the first hadn't, and missed 3. With a denser mesh (and a metal one layer thicker) or a wider sheet, the binding per atom of 12 clusters of four against free atoms moved by at most 0.09 eV (2%). Heaped less flat moved by at most 0.11 eV (10% of its mean size), but for one case whose new search missed the lowest heap, by 2.0 eV.", "doubts": ["Some of these results are doubtful; see the notes after them."], "energies_eV": {"binding per atom, against lone adatoms": {"PBEsol": 0.05, "r²SCAN+rVV10": 0.18, "RPBE": 0.01}, "binding of the last atom, against a lone adatom": {"PBEsol": 0.06, "r²SCAN+rVV10": 0.29, "RPBE": 0.03}, "energy per atom over the bulk metal": {"PBEsol": -0.34, "r²SCAN+rVV10": -0.46, "RPBE": -0.71}, "binding per atom, against free atoms": {"PBEsol": 8.72, "r²SCAN+rVV10": 8.04, "RPBE": 7.24}, "binding against two clusters, of 3 and 2 atoms": {"PBEsol": 0.19, "r²SCAN+rVV10": 0.52, "RPBE": 0.21}}, "agreement_on_the_sign": {"binding per atom, against lone adatoms": "too close to tell, as a value is within 0.04 eV of zero"}, "forms_not_found": {"heaped": "Of the heaped structures that PBEsol followed, 2 became flat."}, "structures_in_PBEsol": {"surface_cell_ang": [[10.35, 0.0], [-5.17, 8.96]], "flat": {"shape": "a line", "raised_atoms": 0, "distances_between_neighbours_ang": [2.87, 2.87, 2.9, 2.9], "each_atom's_nearest_in_the_slab_ang": ["Ti 2.37, Ti 2.41, Ti 2.55", "Ti 2.36, Ti 2.45, Ti 2.55", "Ti 2.36, Ti 2.50, Ti 2.51", "Ti 2.36, Ti 2.45, Ti 2.55", "Ti 2.36, Ti 2.41, Ti 2.56"], "heights_over_the_clean_slab's_highest_atom_but_H_ang": [1.81, 1.82, 1.82, 1.82, 1.81], "largest_move_of_a_slab_atom_but_H_ang": 0.12, "bader_charge_e": -5.14, "atoms'_Hirshfeld_moments_muB": [0.0, 0.0, 0.0, 0.0, 0.0], "moment_of_the_cell_muB": 0.0, "work_function_eV": 4.27, "binding_within_the_cluster_lifted_off_and_frozen_eV": 10.04, "binding_of_that_frozen_cluster_to_the_slab_eV": 33.53, "distance_to_its_periodic_image_ang": 5.1, "atoms_from_its_middle_ang": ["Ir -4.99 -2.91 -0.01", "Ir -2.52 -1.43 0.01", "Ir 0.00 0.01 0.01", "Ir 2.50 1.47 0.01", "Ir 5.01 2.86 -0.01"], "nearest_slab_atoms_ang": ["Ti 0.78 -1.34 -1.76", "Ti 3.36 0.16 -1.77", "Ti 5.95 1.63 -1.79", "Ti -1.81 -2.82 -1.77", "Ti -4.38 -4.34 -1.79", "Ti 3.40 3.04 -1.79", "Ti -4.33 -1.42 -1.79", "Ti 0.83 1.55 -1.78", "Ti -1.75 0.06 -1.78", "Ti -6.85 -2.88 -1.75", "Ti 5.93 4.50 -1.75", "N 4.26 1.58 -2.95", "N -3.49 -2.89 -2.95", "N 1.67 0.09 -2.94", "N -0.91 -1.40 -2.94"]}}, "lone_adatom": {"binding_against_the_free_atom_eV": {"PBEsol": 8.66, "r²SCAN+rVV10": 7.86, "RPBE": 7.23}, "in_PBEsol": {"each_atom's_nearest_in_the_slab_ang": ["Ti 2.41, Ti 2.41, Ti 2.41"], "heights_over_the_clean_slab's_highest_atom_but_H_ang": [1.8], "largest_move_of_a_slab_atom_but_H_ang": 0.09, "bader_charge_e": -1.21, "atoms'_Hirshfeld_moments_muB": [0.0], "moment_of_the_cell_muB": 2.6, "work_function_eV": 4.46}}, "free_atom's_unpaired_electrons": {"PBEsol": 3.0, "r²SCAN+rVV10": 3.0, "RPBE": 3.0}, "bulk_metal_cohesive_energy_eV": {"PBEsol": 8.38, "r²SCAN+rVV10": 7.58, "RPBE": 6.53}, "clean_slab_in_PBEsol": {"work_function_eV": 4.6}, "other_runs": "Those of the lone adatom, the clean slab and the other references are in this pair's record of two atoms, and each smaller cluster's in its own.", "notes_on_the_results": {"doubts": ["Under the lone adatom, the slab's own moment changed by -5 μB in PBEsol.", "Under the flat cluster of 4, the slab's own moment changed by -7 μB in PBEsol.", "Under the heaped cluster of 4, the slab's own moment changed by -7 μB in PBEsol.", "Under the flat cluster, the slab's own moment changed by -7 μB in PBEsol.", "With 4 and 5 Ir a learned potential gave a lower structure that came too near its periodic image, such as an endless chain, so a larger cell may hold a lower and longer shape.", "The program questioned the state or energy of the lone adatom in PBEsol (unconfirmed_state), the lone adatom in r²SCAN+rVV10 (unconfirmed_state), the heaped cluster of 4 in r²SCAN+rVV10 (unconfirmed_state) and the heaped cluster of 4 in RPBE (unconfirmed_state).", "The clean slab is magnetic in PBEsol, r²SCAN+rVV10 and RPBE, which may be an artefact, and the energies there include whatever of that magnetism the metal quenches."]}, "run_times": ["relaxations with a learned potential, and not DFT, 4 runs (101 atoms): 1 to 23 s each on one shared H100.", "search for a cluster's structures on the learned potential PET-MAD-S v1.6.0 (101 atoms): 523 s on 8 vCPUs (AMD EPYC).", "search for a cluster's structures on the learned potential PET-OMat-S v1.0.0 (101 atoms): 810 s on 8 vCPUs (AMD EPYC).", "PBEsol points of a first look at a cluster, in the DFT code, 7 runs (101 atoms): 132 to 275 s each on 16 vCPUs (AMD EPYC, Intel Xeon).", "PBEsol points of a first look at a cluster (first steps chosen on PET-MAD-S v1.6.0, corrected to them), in the DFT code, 5 runs (101 atoms): 185 to 267 s each on 16 vCPUs (AMD EPYC, Intel Xeon).", "PBEsol points of a first look at a cluster (first steps chosen on PET-OMat-S v1.0.0, corrected to them), in the DFT code (101 atoms): 142 s on 16 vCPUs (AMD EPYC).", "PBEsol points that relax a cluster (first steps chosen on PET-MAD-S v1.6.0, corrected to them), in the DFT code, 4 runs (101 atoms): 128 to 363 s each on 16 vCPUs (AMD EPYC, Intel Xeon).", "PBEsol points that relax a cluster, in the DFT code (101 atoms): 48 s on 16 vCPUs (AMD EPYC).", "PBEsol points that relax a cluster, with the search for lower states (first steps chosen on PET-MAD-S v1.6.0, corrected to them), in the DFT code (101 atoms): 626 s on 32 vCPUs (Intel Xeon).", "r²SCAN+rVV10 points that relax a cluster, with the search for lower states (first steps chosen on PET-MAD-S v1.6.0, corrected to them), in the DFT code (101 atoms): 978 s on 32 vCPUs (AMD EPYC).", "RPBE points that relax a cluster, with the search for lower states (first steps chosen on PET-MAD-S v1.6.0, corrected to them), in the DFT code (101 atoms): 421 s on 32 vCPUs (AMD EPYC).", "PBEsol single points of a cluster lifted off its slab, with the search for lower states, in the DFT code (5 atoms): 208 s on 8 vCPUs (AMD EPYC)."]}